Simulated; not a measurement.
{"material": "Pm-3m LaPd₃(100) on Fm-3m CaSe(100)", "family": "metals on semiconductors and insulators", "design": {"substrate": "CaSe", "film": "LaPd3", "fit": 1}, "method": "One abrupt interface between two stoichiometric slabs in vacuum, at 0 K, with the film strained to the substrate. Indices are on the axes of each space group's standard setting. Each crystal was relaxed beforehand in r²SCAN+rVV10 in VASP. The learned potential PET-MAD ranked its faces and endings, and with D3 chose the arrangement, and but for magnetic metals and some other magnets set the film's thinning and inner displacements and each slab's far face, which DFT holds as they are. r²SCAN+rVV10 in our DFT code (PAW, 480 eV, dipole correction) relaxed up to 6 Å on each side of the interface, and the same atoms of each slab alone, for up to three pairs of endings. The values are those of the pair with the highest work of separation less the cost of its two cuts, which is the potential's less what the bare slabs gain in DFT. Band edges are those of the unstrained bulk crystals in HSE06, plus any spin–orbit shift from r²SCAN in VASP, lined up by the atoms' potentials in each slab's middle, and followed to the interface along any field there.", "check_against_measurements": {"summary": "The barriers were compared with published measurements on 249 pairs, whatever face was measured and with a pair's two barriers related by its measured gap, and were 0.45 eV off for electrons and 0.53 for holes (root mean square), with the largest misses on wide gaps. Their differences between two substrates under one metal beat predicting none, though for electrons only narrowly without the gaps of over 5 eV, but those between two metals on one substrate didn't: they were 0.44 eV off against 0.38, though 70% of those measured at 0.2 eV or more had the right sign. The works were compared with those of 62 pairs, mostly from liquid drops on ceramics or glass and then raised by 28% (the median by which the solid metals' calculated surface energies exceed their liquids' measured surface tensions), and were 0.76 J/m² too high on average, most of all on nitrides, SiC and diamond, and their differences were worse than predicting none (1.04 against 0.54 J/m²). The dipole is unchecked. Where two metals' barriers were calculated to differ by 0.65 eV or more, the measured difference was typically a third of that, so a ranking of metals is the calculation's, and may not hold in real contacts. The 25 electron barriers that were calculated at 0.6 eV or less, with 1.5 eV or more for holes, were 0.5 eV too low on average. About a fifth of the library was added after this comparison: most of its magnets, ordered alloys and semimetals, every crystal of over 24 atoms, and those with Pr, Nd or a noble gas. Eleven electron barriers with those metals, seven of them Cr's, were then 0.77 eV off, or 0.43 without Cr on BN, which was 2.2 eV too low. Three more were stopped unfinished.", "properties": {"electron barrier": {"bar": "missed, with an error in a change of substrate of 0.63 eV, against a bar of 0.40 and 1.31 for predicting no change", "least_change_taken_as_resolved": "0.65 eV"}, "hole barrier": {"bar": "missed, with an error in a change of substrate of 0.80 eV, against a bar of 0.40 and 1.71 for predicting no change", "least_change_taken_as_resolved": "0.8 eV"}}, "failed": {"a barrier's change between two metals on one substrate": "an error of 0.44 eV, against a bar of 0.40 and 0.38 for predicting no change", "work of separation": "an error in a change of 1.04 J/m², against a bar of 0.45 and 0.54 for predicting no change"}}, "known_limit": "Against measurements of liquid metals on crystals with a gap, this method's works of separation did worse than predicting no change. They are those of ideal, clean faces, and can be many times the measured ones, above all on diamond, SiC and nitrides. Our DFT code often warns that a k-mesh, which is shifted off Γ, lacks the crystal's symmetry. For 107 bulk crystals with that warning, the HSE06 gaps were within 0.1 eV of VASP's. Its effect on the slabs is untested.", "warnings": ["Nothing tests how far the two crystals would react in time, or whether this interface could be grown. Other faces, endings or oxygen contents can give very different values."], "substrate": {"formula": "CaSe", "space_group": "Fm-3m", "lattice_lengths_A": [5.92, 5.92, 5.92], "face": "(100)", "cells_in_the_ending": 1, "outer_planes_before_relaxing": "CaSe, CaSe at 3.0 Å", "on_the_relaxed_bare_face": "each element's outermost atom lies at a depth of 0.0 Å for Se and 0.1 Å for Ca", "hse06_gap_eV": 2.85, "r2scan_rvv10_gap_without_spin_orbit_coupling_eV": 2.46, "spin_orbit_coupling_included": true, "bare_ionisation_energy_eV": 5.04, "bare_electron_affinity_eV": 2.19}, "film": {"formula": "LaPd3", "space_group": "Pm-3m", "lattice_lengths_A": [4.184, 4.184, 4.184], "face": "(100)", "cells_in_the_ending": 1, "outer_planes_before_relaxing": "Pd₂, LaPd at 2.1 Å", "on_the_relaxed_bare_face": "each element's outermost atom lies at a depth of 0.0 Å for Pd and 1.9 Å for La", "note": "The lattice lengths are the unstrained crystal's, and the bare levels the strained film's.", "bare_work_function_eV": 4.87}, "fit": "1 cell of LaPd₃(100) on 1 of CaSe(100), with [001] along [011], in 17.5 Å² and 26 atoms; the film is strained by +0.1% and +0.1% in the plane and +0.0% along its normal", "values": {"electron_barrier_eV": 1.46, "hole_barrier_eV": 1.39, "work_of_separation_J_per_m2": 1.4, "shortest_distance_across_A": 2.97, "interface_dipole_eV": 1.22}, "standard_errors": {}, "definitions": {"electron_barrier_eV": "The substrate's conduction edge less the Fermi level.", "hole_barrier_eV": "The Fermi level less the substrate's valence edge.", "work_of_separation_J_per_m2": "The energy to part the interface into two relaxed slabs, with the film still strained.", "shortest_distance_across_A": "The shortest distance between an atom of the substrate and one of the film.", "interface_dipole_eV": "How far joining raises the film's levels against the substrate's, from where a common vacuum level puts them."}, "search": ["the learned potential PET-MAD, with D3's dispersion, relaxed 32 placings of 2 pairs of endings, and has a work of separation of 1.49 J/m² for this one", "CaSe ends, before relaxing and in one cell of its face, in CaSe, CaSe at 3.0 Å", "LaPd₃ ends, before relaxing and in one cell of its face, in Pd₂, LaPd at 2.1 Å"], "other_endings": ["in the same DFT with LaPd₃ ending in LaPd, Pd₂ at 2.1 Å, which ranks 0.17 J/m² behind: electron barrier 0.95 eV, hole barrier 1.90 eV, dipole −0.10 eV and work of separation 1.25 J/m², with a bare work function of 3.04 eV for LaPd₃ and La–Se nearest across (its joined cell's furthest atom, of Pd, moved 0.28 Å)"], "bonding": "shortest distance across 2.97 Å (Pd–Se, the film's atom first); contacts within 1.17 times their covalent radii and 0.7 Å of both atoms' shortest: Pd–Se 22.8 per nm² at 2.97–2.98 Å, Pd–Ca 22.8 per nm² at 3.05–3.07 Å", "structure": {"cell_A": [[4.186, 0.0, 0.0], [0.0, 4.186, 0.0], [0.0, 0.0, 44.8]], "symbols": "Ca Se Ca Se Ca Se Ca Se Ca Se Ca Se Ca Se La Pd Pd Pd La Pd Pd Pd La Pd Pd Pd", "substrate_atoms": 14, "positions_from_the_learned_potential_A": [[0.0, 4.19, 7.27], [2.09, 2.09, 7.16], [2.09, 2.09, 10.12], [4.18, 4.19, 10.16], [0.0, 0.0, 13.1], [2.09, 2.09, 13.1], [2.09, 2.09, 16.06], [0.0, 0.0, 16.06], [0.0, 0.0, 19.02], [2.09, 2.09, 19.02], [2.09, 2.09, 21.97], [4.18, 0.0, 21.96], [4.17, 4.18, 24.85], [2.08, 2.09, 25.04], [2.07, 2.09, 37.64], [4.17, 4.18, 37.26], [4.17, 2.08, 35.44], [2.08, 4.18, 35.44], [2.07, 2.08, 33.31], [4.17, 4.18, 33.33], [4.16, 2.08, 31.26], [2.07, 4.18, 31.26], [2.07, 2.09, 29.13], [4.16, 4.18, 29.21], [4.16, 2.08, 27.1], [2.08, 4.18, 27.1]], "relaxed_positions_A": [[0.0, 4.19, 7.27], [2.09, 2.09, 7.16], [2.09, 2.09, 10.12], [4.18, 4.19, 10.16], [0.0, 0.0, 13.1], [2.09, 2.09, 13.1], [2.09, 2.09, 16.06], [0.0, 0.0, 16.06], [0.0, 0.0, 19.02], [2.09, 2.09, 19.02], [2.09, 2.09, 21.98], [4.18, -0.0, 21.96], [4.17, 4.18, 24.88], [2.08, 2.09, 25.0], [2.07, 2.09, 37.64], [4.17, 4.18, 37.25], [4.17, 2.08, 35.43], [2.08, 4.18, 35.43], [2.07, 2.09, 33.31], [4.16, 4.18, 33.32], [4.16, 2.09, 31.26], [2.07, 4.18, 31.26], [2.07, 2.09, 29.13], [4.16, 4.18, 29.2], [4.16, 2.09, 27.11], [2.07, 4.18, 27.11]], "largest_force_eV_per_A": 0.02}, "run_times": ["structure search with the learned potential PET-MAD and D3 (26 atoms): 114 s on 16 vCPUs (AMD EPYC).", "r²SCAN+rVV10 potentials and edges of a bulk crystal in our DFT code (2 atoms): 9 s on 16 vCPUs (AMD EPYC).", "HSE06 band edges of a bulk crystal in our DFT code (2 atoms): 5 s on 16 vCPUs (AMD EPYC).", "r²SCAN+rVV10 relaxation of a slab in our DFT code, 5 runs (12 to 26 atoms): 28 to 170 s each on 16 vCPUs (AMD EPYC, Intel Xeon).", "r²SCAN+rVV10 single point of a slab in our DFT code, 5 runs (12 to 26 atoms): 24 to 114 s each on 16 vCPUs (Intel Xeon)."]}